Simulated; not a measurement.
{"series": "Mo clusters on TiN(111), with a full layer of NH in the places of the next N", "what_changes": "the number of atoms", "about": "These values are gathered from the members' own records, and the series may have further members that aren't given here. A pair of members is compared in the methods that have both. The methods disagree on it if two put it in opposite orders, each by more than any stated margin, and it's otherwise too close to tell if one is within that margin. Signs are counted likewise. A percentage is null where the mean size is within the margin. Agreement between methods doesn't show that they're right.", "quantities": [{"quantity": "heaped less flat, for the whole cluster (positive if flat is lower), in eV", "methods_and_checks": ["Slab DFT in our DFT code, on the lowest flat and heaped clusters that a search with learned potentials and DFT found. Each semilocal method relaxed those, and any hybrid's or VASP's values are single points. A positive binding is a gain. One that breaks or much stretches a bond of the slab counts as reacted, and is used only where no other was found, or where most clusters react. A cluster is heaped if an atom sits on top of others, or stands over 1.2 Å above one and clearly further from the slab, so an upright one counts. Any other is called flat, and can be tilted, puckered or even three-dimensional. Either may be a saddle. This method missed our own marks against measurements. In r²SCAN+rVV10, dimers' binding on metals had a median error of 47% (0.09 eV; always guessing the measured median gives 34%), too strong in 6 of 14, with the right sign in 10 of 11 changes over 0.1 eV. Lone atoms' binding, nearly all on metals, had a median error of 26% (0.53 eV; always guessing the measured median gives 15%), too strong in 21 of 26, with the right sign in 48 of 62 changes over 0.1 eV. Whether the flat cluster of six is the lower gave the observed wetting in 50 of 59 pairs, and wrongly said 'wets' in 9 and 'does not wet' in 0, while guessing that metals alone are wetted gets 50. No nitride, silica or passivated face was among these. The search can miss a form's lowest cluster, and the slab, its mesh or a sheet's cell can be too small. A search of twice the effort from another seed, on 25 random pairs whose surface mostly stays intact, ended over 0.1 eV lower for 8 of 129 structures and as much higher for 1 (by at most 1.2 eV, or 11% of that one's binding against free atoms). It found 6 forms that the first hadn't, and missed 3. With a denser mesh (and a metal one layer thicker) or a wider sheet, the binding per atom of 12 clusters of four against free atoms moved by at most 0.09 eV (2%). Heaped less flat moved by at most 0.11 eV (10% of its mean size), but for one case whose new search missed the lowest heap, by 2.0 eV."], "members": [{"member": "2 atoms", "note": "A reacted structure lies 2.0 eV lower in r²SCAN+rVV10. Its own record lists doubts.", "r²SCAN+rVV10": 0.48, "RPBE": 0.28, "PBEsol": 1.22}, {"member": "3 atoms", "note": "A reacted structure lies 3.8 eV lower in r²SCAN+rVV10. Its own record lists doubts.", "r²SCAN+rVV10": -0.33, "RPBE": -0.67, "PBEsol": -0.09}, {"member": "4 atoms", "note": "Its flat form's atoms differ in height by 1.2 Å, so that form isn't a level layer. A reacted structure lies 3.9 eV lower in r²SCAN+rVV10. Its own record lists doubts.", "r²SCAN+rVV10": -3.09, "RPBE": -3.08, "PBEsol": -3.64}, {"member": "5 atoms", "note": "A reacted structure lies 4.8 eV lower in r²SCAN+rVV10. Its own record lists doubts.", "r²SCAN+rVV10": -3.57, "RPBE": -4.0, "PBEsol": -3.95}, {"member": "6 atoms", "note": "A reacted structure lies 7.3 eV lower in r²SCAN+rVV10. Its own record lists doubts.", "r²SCAN+rVV10": -4.19, "RPBE": -4.56, "PBEsol": -4.65}], "agreement": {"margin": 0.05, "all methods": {"on_each_member's_sign": {"agree": 5, "disagree": 0}, "on_each_pair's_order": {"agree": 10, "disagree": 0}}, "RPBE against r²SCAN+rVV10": {"on_each_member's_sign": {"agree": 5, "disagree": 0}, "on_each_pair's_order": {"agree": 10, "disagree": 0}, "mean_difference": -0.266, "mean_absolute_difference_as_percent_of_the_mean_size": 11.6, "mean_absolute_difference_in_changes_between_members_as_percent_of_their_mean_size": 8.3}, "PBEsol against r²SCAN+rVV10": {"on_each_member's_sign": {"agree": 5, "disagree": 0}, "on_each_pair's_order": {"agree": 10, "disagree": 0}, "mean_difference": -0.082, "mean_absolute_difference_as_percent_of_the_mean_size": 20.3, "mean_absolute_difference_in_changes_between_members_as_percent_of_their_mean_size": 26.1}}}, {"quantity": "binding of the last atom, against a lone adatom, in eV", "methods_and_checks": ["Slab DFT in our DFT code, on the lowest flat and heaped clusters that a search with learned potentials and DFT found. Each semilocal method relaxed those, and any hybrid's or VASP's values are single points. A positive binding is a gain. One that breaks or much stretches a bond of the slab counts as reacted, and is used only where no other was found, or where most clusters react. A cluster is heaped if an atom sits on top of others, or stands over 1.2 Å above one and clearly further from the slab, so an upright one counts. Any other is called flat, and can be tilted, puckered or even three-dimensional. Either may be a saddle. This method missed our own marks against measurements. In r²SCAN+rVV10, dimers' binding on metals had a median error of 47% (0.09 eV; always guessing the measured median gives 34%), too strong in 6 of 14, with the right sign in 10 of 11 changes over 0.1 eV. Lone atoms' binding, nearly all on metals, had a median error of 26% (0.53 eV; always guessing the measured median gives 15%), too strong in 21 of 26, with the right sign in 48 of 62 changes over 0.1 eV. Whether the flat cluster of six is the lower gave the observed wetting in 50 of 59 pairs, and wrongly said 'wets' in 9 and 'does not wet' in 0, while guessing that metals alone are wetted gets 50. No nitride, silica or passivated face was among these. The search can miss a form's lowest cluster, and the slab, its mesh or a sheet's cell can be too small. A search of twice the effort from another seed, on 25 random pairs whose surface mostly stays intact, ended over 0.1 eV lower for 8 of 129 structures and as much higher for 1 (by at most 1.2 eV, or 11% of that one's binding against free atoms). It found 6 forms that the first hadn't, and missed 3. With a denser mesh (and a metal one layer thicker) or a wider sheet, the binding per atom of 12 clusters of four against free atoms moved by at most 0.09 eV (2%). Heaped less flat moved by at most 0.11 eV (10% of its mean size), but for one case whose new search missed the lowest heap, by 2.0 eV."], "members": [{"member": "2 atoms", "note": "A reacted structure lies 2.0 eV lower in r²SCAN+rVV10. Its own record lists doubts.", "r²SCAN+rVV10": 0.35, "RPBE": 0.34, "PBEsol": 0.23}, {"member": "3 atoms", "note": "A reacted structure lies 3.8 eV lower in r²SCAN+rVV10. Its own record lists doubts.", "r²SCAN+rVV10": 1.31, "RPBE": 1.38, "PBEsol": 0.8}, {"member": "4 atoms", "note": "Its flat form's atoms differ in height by 1.2 Å, so that form isn't a level layer. A reacted structure lies 3.9 eV lower in r²SCAN+rVV10. Its own record lists doubts.", "r²SCAN+rVV10": 1.9, "RPBE": 1.79, "PBEsol": 2.04}, {"member": "5 atoms", "note": "A reacted structure lies 4.8 eV lower in r²SCAN+rVV10. Its own record lists doubts.", "r²SCAN+rVV10": 0.96, "RPBE": 1.11, "PBEsol": 0.44}, {"member": "6 atoms", "note": "A reacted structure lies 7.3 eV lower in r²SCAN+rVV10. Its own record lists doubts.", "r²SCAN+rVV10": 1.21, "RPBE": 1.29, "PBEsol": 0.62}], "agreement": {"margin": 0.05, "all methods": {"on_each_member's_sign": {"agree": 5, "disagree": 0}, "on_each_pair's_order": {"agree": 10, "disagree": 0}}, "RPBE against r²SCAN+rVV10": {"on_each_member's_sign": {"agree": 5, "disagree": 0}, "on_each_pair's_order": {"agree": 10, "disagree": 0}, "mean_difference": 0.036, "mean_absolute_difference_as_percent_of_the_mean_size": 7.3, "mean_absolute_difference_in_changes_between_members_as_percent_of_their_mean_size": 17.7}, "PBEsol against r²SCAN+rVV10": {"on_each_member's_sign": {"agree": 5, "disagree": 0}, "on_each_pair's_order": {"agree": 10, "disagree": 0}, "mean_difference": -0.32, "mean_absolute_difference_as_percent_of_the_mean_size": 32.8, "mean_absolute_difference_in_changes_between_members_as_percent_of_their_mean_size": 53.9}}}, {"quantity": "energy per atom over the bulk metal, in eV", "methods_and_checks": ["Slab DFT in our DFT code, on the lowest flat and heaped clusters that a search with learned potentials and DFT found. Each semilocal method relaxed those, and any hybrid's or VASP's values are single points. A positive binding is a gain. One that breaks or much stretches a bond of the slab counts as reacted, and is used only where no other was found, or where most clusters react. A cluster is heaped if an atom sits on top of others, or stands over 1.2 Å above one and clearly further from the slab, so an upright one counts. Any other is called flat, and can be tilted, puckered or even three-dimensional. Either may be a saddle. This method missed our own marks against measurements. In r²SCAN+rVV10, dimers' binding on metals had a median error of 47% (0.09 eV; always guessing the measured median gives 34%), too strong in 6 of 14, with the right sign in 10 of 11 changes over 0.1 eV. Lone atoms' binding, nearly all on metals, had a median error of 26% (0.53 eV; always guessing the measured median gives 15%), too strong in 21 of 26, with the right sign in 48 of 62 changes over 0.1 eV. Whether the flat cluster of six is the lower gave the observed wetting in 50 of 59 pairs, and wrongly said 'wets' in 9 and 'does not wet' in 0, while guessing that metals alone are wetted gets 50. No nitride, silica or passivated face was among these. The search can miss a form's lowest cluster, and the slab, its mesh or a sheet's cell can be too small. A search of twice the effort from another seed, on 25 random pairs whose surface mostly stays intact, ended over 0.1 eV lower for 8 of 129 structures and as much higher for 1 (by at most 1.2 eV, or 11% of that one's binding against free atoms). It found 6 forms that the first hadn't, and missed 3. With a denser mesh (and a metal one layer thicker) or a wider sheet, the binding per atom of 12 clusters of four against free atoms moved by at most 0.09 eV (2%). Heaped less flat moved by at most 0.11 eV (10% of its mean size), but for one case whose new search missed the lowest heap, by 2.0 eV."], "members": [{"member": "2 atoms", "note": "A reacted structure lies 2.0 eV lower in r²SCAN+rVV10. Its own record lists doubts.", "r²SCAN+rVV10": 3.24, "RPBE": 3.02, "PBEsol": 2.84}, {"member": "3 atoms", "note": "A reacted structure lies 3.8 eV lower in r²SCAN+rVV10. Its own record lists doubts.", "r²SCAN+rVV10": 2.86, "RPBE": 2.62, "PBEsol": 2.61}, {"member": "4 atoms", "note": "Its flat form's atoms differ in height by 1.2 Å, so that form isn't a level layer. A reacted structure lies 3.9 eV lower in r²SCAN+rVV10. Its own record lists doubts.", "r²SCAN+rVV10": 2.52, "RPBE": 2.31, "PBEsol": 2.19}, {"member": "5 atoms", "note": "A reacted structure lies 4.8 eV lower in r²SCAN+rVV10. Its own record lists doubts.", "r²SCAN+rVV10": 2.51, "RPBE": 2.26, "PBEsol": 2.25}, {"member": "6 atoms", "note": "A reacted structure lies 7.3 eV lower in r²SCAN+rVV10. Its own record lists doubts.", "r²SCAN+rVV10": 2.46, "RPBE": 2.2, "PBEsol": 2.27}], "agreement": {"margin": 0.04, "all methods": {"on_each_member's_sign": {"agree": 5, "disagree": 0}, "on_each_pair's_order": {"agree": 7, "disagree": 2, "too_close_to_tell": 1}}, "RPBE against r²SCAN+rVV10": {"on_each_member's_sign": {"agree": 5, "disagree": 0}, "on_each_pair's_order": {"agree": 9, "disagree": 0, "too_close_to_tell": 1}, "mean_difference": -0.236, "mean_absolute_difference_as_percent_of_the_mean_size": 8.7, "mean_absolute_difference_in_changes_between_members_as_percent_of_their_mean_size": 6.8}, "PBEsol against r²SCAN+rVV10": {"on_each_member's_sign": {"agree": 5, "disagree": 0}, "on_each_pair's_order": {"agree": 7, "disagree": 1, "too_close_to_tell": 2}, "mean_difference": -0.286, "mean_absolute_difference_as_percent_of_the_mean_size": 10.5, "mean_absolute_difference_in_changes_between_members_as_percent_of_their_mean_size": 26.2}}}]}